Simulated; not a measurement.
{"material": "Fm-3m LuS(100) on P6₃/mmc GaSe(0001)", "family": "metals on semiconductors and insulators", "design": {"substrate": "GaSe P6_3/mmc", "film": "LuS", "fit": 1}, "method": "One abrupt interface between two stoichiometric slabs in vacuum, at 0 K, with the film strained to the substrate. Indices are on the axes of each space group's standard setting. Each crystal was relaxed beforehand in r²SCAN+rVV10 in VASP. The learned potential PET-MAD ranked its faces and endings, and with D3 chose the arrangement, and but for magnetic metals and some other magnets set the film's thinning and inner displacements and each slab's far face, which DFT holds as they are. r²SCAN+rVV10 in our DFT code (PAW, 480 eV, dipole correction) relaxed up to 6 Å on each side of the interface, and the same atoms of each slab alone, for up to three pairs of endings. The values are those of the pair with the highest work of separation less the cost of its two cuts, which is the potential's less what the bare slabs gain in DFT. Band edges are those of the unstrained bulk crystals in HSE06, plus any spin–orbit shift from r²SCAN in VASP, lined up by the atoms' potentials in each slab's middle, and followed to the interface along any field there.", "check_against_measurements": {"summary": "The barriers were compared with published measurements on 249 pairs, whatever face was measured and with a pair's two barriers related by its measured gap, and were 0.45 eV off for electrons and 0.53 for holes (root mean square), with the largest misses on wide gaps. Their differences between two substrates under one metal beat predicting none, though for electrons only narrowly without the gaps of over 5 eV, but those between two metals on one substrate didn't: they were 0.44 eV off against 0.38, though 70% of those measured at 0.2 eV or more had the right sign. The works were compared with those of 62 pairs, mostly from liquid drops on ceramics or glass and then raised by 28% (the median by which the solid metals' calculated surface energies exceed their liquids' measured surface tensions), and were 0.76 J/m² too high on average, most of all on nitrides, SiC and diamond, and their differences were worse than predicting none (1.04 against 0.54 J/m²). The dipole is unchecked. Where two metals' barriers were calculated to differ by 0.65 eV or more, the measured difference was typically a third of that, so a ranking of metals is the calculation's, and may not hold in real contacts. The 25 electron barriers that were calculated at 0.6 eV or less, with 1.5 eV or more for holes, were 0.5 eV too low on average. About a fifth of the library was added after this comparison: most of its magnets, ordered alloys and semimetals, every crystal of over 24 atoms, and those with Pr, Nd or a noble gas. Eleven electron barriers with those metals, seven of them Cr's, were then 0.77 eV off, or 0.43 without Cr on BN, which was 2.2 eV too low. Three more were stopped unfinished.", "properties": {"electron barrier": {"bar": "missed, with an error in a change of substrate of 0.63 eV, against a bar of 0.40 and 1.31 for predicting no change", "least_change_taken_as_resolved": "0.65 eV"}, "hole barrier": {"bar": "missed, with an error in a change of substrate of 0.80 eV, against a bar of 0.40 and 1.71 for predicting no change", "least_change_taken_as_resolved": "0.8 eV"}}, "failed": {"a barrier's change between two metals on one substrate": "an error of 0.44 eV, against a bar of 0.40 and 0.38 for predicting no change", "work of separation": "an error in a change of 1.04 J/m², against a bar of 0.45 and 0.54 for predicting no change"}}, "known_limit": "Against measurements of liquid metals on crystals with a gap, this method's works of separation did worse than predicting no change. They are those of ideal, clean faces, and can be many times the measured ones, above all on diamond, SiC and nitrides. Where our DFT code holds a lanthanide's 4f shell in the core, it uses pslibrary's PAW files with an added f projector. That projector was set by agreement with VASP, so a repeat in VASP isn't wholly independent.", "warnings": ["The 4f electrons of Lu are held in the core, as for a trivalent atom, by pslibrary's PAW files with an added f projector that was set by agreement with VASP.", "Nothing tests how far the two crystals would react in time, or whether this interface could be grown. Other faces, endings or oxygen contents can give very different values."], "substrate": {"formula": "GaSe", "space_group": "P6_3/mmc", "lattice_lengths_A": [3.757, 3.757, 16.024], "face": "(0001)", "cells_in_the_ending": 1, "outer_planes_before_relaxing": "Se, Ga at 1.2 Å", "on_the_relaxed_bare_face": "each element's outermost atom lies at a depth of 0.0 Å for Se and 1.2 Å for Ga", "hse06_gap_eV": 1.79, "r2scan_rvv10_gap_without_spin_orbit_coupling_eV": 1.41, "spin_orbit_coupling_included": true, "bare_ionisation_energy_eV": 5.44, "bare_electron_affinity_eV": 3.64}, "film": {"formula": "LuS", "space_group": "Fm-3m", "lattice_lengths_A": [5.339, 5.339, 5.339], "face": "(100)", "cells_in_the_ending": 1, "outer_planes_before_relaxing": "LuS, LuS at 2.7 Å", "on_the_relaxed_bare_face": "each element's outermost atom lies at a depth of 0.0 Å for S and 0.4 Å for Lu", "note": "The lattice lengths are the unstrained crystal's, and the bare levels the strained film's.", "bare_work_function_eV": 2.36}, "fit": "5 cells of LuS(100) on 6 of GaSe(0001), with [011] along [11-20], in 73.4 Å² and 122 atoms; the film is strained by +3.4% and −0.5% in the plane and −0.1% along its normal", "values": {"electron_barrier_eV": 0.46, "hole_barrier_eV": 1.34, "work_of_separation_J_per_m2": 0.6, "shortest_distance_across_A": 2.87, "interface_dipole_eV": -1.74}, "standard_errors": {}, "definitions": {"electron_barrier_eV": "The substrate's conduction edge less the Fermi level.", "hole_barrier_eV": "The Fermi level less the substrate's valence edge.", "work_of_separation_J_per_m2": "The energy to part the interface into two relaxed slabs, with the film still strained.", "shortest_distance_across_A": "The shortest distance between an atom of the substrate and one of the film.", "interface_dipole_eV": "How far joining raises the film's levels against the substrate's, from where a common vacuum level puts them."}, "search": ["the learned potential PET-MAD, with D3's dispersion, relaxed 32 placings, and has a work of separation of 0.56 J/m² for this one", "GaSe ends, before relaxing and in one cell of its face, in Se, Ga at 1.2 Å", "LuS ends, before relaxing and in one cell of its face, in LuS, LuS at 2.7 Å"], "other_endings": [], "bonding": "shortest distance across 2.87 Å (Lu–Se, the film's atom first); contacts within 1.17 times their covalent radii and 0.7 Å of both atoms' shortest: Lu–Se 6.8 per nm² at 2.87–3.38 Å", "structure": {"cell_A": [[3.757, 0.0, 0.0], [0.0, 19.525, 0.0], [0.0, 0.0, 48.0]], "symbols": "Se Ga Ga Se Se Ga Ga Se Se Ga Ga Se Se Ga Ga Se Se Ga Ga Se Se Ga Ga Se Se Ga Ga Se Se Ga Ga Se Se Ga Ga Se Se Ga Ga Se Se Ga Ga Se Se Ga Ga Se Se Ga Ga Se Se Ga Ga Se Se Ga Ga Se Se Ga Ga Se Se Ga Ga Se Se Ga Ga Se Lu S Lu S Lu S Lu S Lu S Lu S Lu S Lu S Lu S Lu S Lu S Lu S Lu S Lu S Lu S Lu S Lu S Lu S Lu S Lu S Lu S Lu S Lu S Lu S Lu S", "substrate_atoms": 72, "positions_from_the_learned_potential_A": [[3.76, 2.17, 6.65], [1.88, 1.09, 7.81], [1.88, 1.08, 10.25], [3.76, 2.17, 11.42], [1.88, 1.08, 14.68], [3.76, 2.17, 15.83], [3.76, 2.17, 18.27], [1.88, 1.08, 19.43], [3.76, 2.17, 22.69], [1.87, 1.08, 23.85], [1.81, 1.03, 26.37], [3.64, 2.18, 27.59], [1.88, 5.43, 6.65], [3.76, 4.34, 7.81], [0.0, 4.34, 10.25], [1.88, 5.42, 11.42], [3.76, 4.34, 14.68], [1.88, 5.42, 15.83], [1.88, 5.42, 18.27], [3.76, 4.34, 19.43], [1.88, 5.42, 22.69], [0.01, 4.34, 23.84], [0.1, 4.38, 26.36], [2.03, 5.55, 27.56], [3.76, 8.68, 6.65], [1.88, 7.6, 7.81], [1.88, 7.59, 10.25], [3.76, 8.68, 11.42], [1.88, 7.59, 14.68], [3.76, 8.68, 15.83], [3.76, 8.68, 18.27], [1.88, 7.59, 19.43], [3.76, 8.68, 22.69], [1.87, 7.6, 23.83], [1.84, 7.68, 26.29], [3.68, 8.8, 27.47], [1.88, 11.94, 6.65], [3.76, 10.85, 7.81], [0.0, 10.85, 10.25], [1.88, 11.93, 11.42], [3.76, 10.85, 14.68], [1.88, 11.93, 15.83], [1.88, 11.93, 18.27], [3.76, 10.85, 19.43], [1.88, 11.93, 22.69], [0.01, 10.85, 23.78], [0.06, 10.88, 26.18], [1.96, 11.92, 27.36], [3.76, 15.19, 6.65], [1.88, 14.1, 7.81], [1.88, 14.1, 10.25], [3.76, 15.19, 11.42], [1.88, 14.1, 14.68], [3.76, 15.19, 15.83], [3.76, 15.19, 18.27], [1.88, 14.1, 19.43], [3.76, 15.19, 22.69], [1.87, 14.1, 23.79], [1.82, 14.06, 26.2], [3.68, 15.05, 27.45], [1.88, 18.44, 6.65], [3.76, 17.36, 7.81], [0.0, 17.35, 10.25], [1.88, 18.44, 11.42], [0.0, 17.36, 14.68], [1.88, 18.44, 15.83], [1.88, 18.44, 18.27], [0.0, 17.36, 19.43], [1.88, 18.44, 22.69], [0.01, 17.35, 23.83], [0.11, 17.25, 26.31], [2.04, 18.32, 27.55], [2.87, 13.91, 41.05], [0.99, 11.96, 41.35], [0.99, 11.96, 38.55], [2.87, 13.92, 38.49], [2.87, 13.91, 35.86], [0.99, 11.96, 35.86], [0.99, 11.96, 33.2], [2.87, 13.92, 33.18], [2.89, 13.95, 30.57], [0.97, 11.96, 30.51], [2.87, 10.01, 41.05], [0.99, 8.06, 41.35], [0.99, 8.06, 38.55], [2.87, 10.01, 38.49], [2.87, 10.01, 35.86], [0.99, 8.06, 35.86], [0.99, 8.04, 33.21], [2.87, 10.0, 33.18], [2.88, 9.97, 30.57], [1.01, 8.0, 30.51], [2.87, 6.1, 41.05], [0.99, 4.15, 41.35], [0.99, 4.15, 38.55], [2.87, 6.11, 38.49], [2.87, 6.1, 35.86], [0.99, 4.15, 35.86], [0.99, 4.14, 33.2], [2.87, 6.09, 33.18], [2.84, 6.05, 30.56], [0.97, 4.12, 30.5], [2.87, 2.2, 41.05], [0.99, 0.25, 41.35], [0.99, 0.25, 38.55], [2.87, 2.2, 38.49], [2.87, 2.2, 35.86], [0.99, 0.25, 35.86], [0.99, 0.25, 33.2], [2.87, 2.2, 33.19], [2.88, 2.19, 30.57], [0.97, 0.27, 30.5], [2.87, 17.82, 41.05], [0.99, 15.87, 41.35], [0.99, 15.87, 38.55], [2.87, 17.82, 38.49], [2.87, 17.82, 35.86], [0.99, 15.87, 35.86], [0.99, 15.87, 33.2], [2.86, 17.83, 33.19], [2.84, 17.86, 30.56], [1.01, 15.91, 30.5]], "relaxed_positions_A": [[3.76, 2.17, 6.65], [1.88, 1.09, 7.81], [1.88, 1.08, 10.25], [3.76, 2.17, 11.42], [1.88, 1.08, 14.68], [3.76, 2.17, 15.83], [3.76, 2.17, 18.27], [1.88, 1.08, 19.43], [3.76, 2.17, 22.69], [1.87, 1.12, 23.92], [1.42, 0.94, 26.39], [3.22, 2.15, 27.58], [1.88, 5.43, 6.65], [3.76, 4.34, 7.81], [0.0, 4.34, 10.25], [1.88, 5.42, 11.42], [3.76, 4.34, 14.68], [1.88, 5.42, 15.83], [1.88, 5.42, 18.27], [3.76, 4.34, 19.43], [1.88, 5.42, 22.69], [-0.01, 4.33, 23.93], [0.4, 4.23, 26.41], [2.33, 5.62, 27.59], [3.76, 8.68, 6.65], [1.88, 7.6, 7.81], [1.88, 7.59, 10.25], [3.76, 8.68, 11.42], [1.88, 7.59, 14.68], [3.76, 8.68, 15.83], [3.76, 8.68, 18.27], [1.88, 7.59, 19.43], [3.76, 8.68, 22.69], [1.87, 7.57, 23.84], [1.94, 7.63, 26.3], [3.77, 8.82, 27.41], [1.88, 11.94, 6.65], [3.76, 10.85, 7.81], [0.0, 10.85, 10.25], [1.88, 11.93, 11.42], [3.76, 10.85, 14.68], [1.88, 11.93, 15.83], [1.88, 11.93, 18.27], [3.76, 10.85, 19.43], [1.88, 11.93, 22.69], [0.01, 10.84, 23.77], [0.1, 10.86, 26.14], [1.99, 11.88, 27.32], [3.76, 15.19, 6.65], [1.88, 14.1, 7.81], [1.88, 14.1, 10.25], [3.76, 15.19, 11.42], [1.88, 14.1, 14.68], [3.76, 15.19, 15.83], [3.76, 15.19, 18.27], [1.88, 14.1, 19.43], [3.76, 15.19, 22.69], [1.87, 14.11, 23.79], [1.84, 14.02, 26.19], [3.7, 14.96, 27.45], [1.88, 18.44, 6.65], [3.76, 17.36, 7.81], [0.0, 17.35, 10.25], [1.88, 18.44, 11.42], [0.0, 17.36, 14.68], [1.88, 18.44, 15.83], [1.88, 18.44, 18.27], [0.0, 17.36, 19.43], [1.88, 18.44, 22.69], [0.02, 17.38, 23.86], [0.14, 17.21, 26.32], [2.06, 18.18, 27.58], [2.87, 13.9, 40.95], [0.99, 11.95, 41.24], [0.99, 11.95, 38.45], [2.87, 13.9, 38.39], [2.87, 13.9, 35.76], [0.99, 11.95, 35.76], [0.99, 11.95, 33.09], [2.87, 13.9, 33.09], [2.9, 13.93, 30.47], [0.99, 11.94, 30.43], [2.87, 9.99, 40.95], [0.99, 8.04, 41.24], [0.99, 8.04, 38.45], [2.87, 10.0, 38.39], [2.87, 9.99, 35.76], [0.99, 8.04, 35.76], [0.99, 8.03, 33.1], [2.87, 9.99, 33.09], [2.9, 9.96, 30.47], [1.01, 8.0, 30.44], [2.87, 6.09, 40.95], [0.99, 4.14, 41.24], [0.99, 4.14, 38.45], [2.87, 6.09, 38.39], [2.87, 6.09, 35.76], [0.99, 4.14, 35.76], [0.98, 4.13, 33.09], [2.87, 6.08, 33.09], [2.84, 6.04, 30.43], [0.97, 4.1, 30.42], [2.87, 2.18, 40.95], [0.99, 0.23, 41.24], [0.99, 0.23, 38.45], [2.87, 2.19, 38.39], [2.87, 2.18, 35.76], [0.99, 0.23, 35.76], [0.98, 0.23, 33.09], [2.86, 2.18, 33.09], [2.86, 2.17, 30.44], [0.96, 0.24, 30.43], [2.87, 17.8, 40.95], [0.99, 15.85, 41.24], [0.99, 15.85, 38.45], [2.87, 17.81, 38.39], [2.87, 17.8, 35.76], [0.99, 15.85, 35.76], [0.99, 15.86, 33.1], [2.86, 17.81, 33.09], [2.82, 17.83, 30.45], [1.0, 15.88, 30.44]], "largest_force_eV_per_A": 0.066}, "run_times": ["structure search with the learned potential PET-MAD and D3 (122 atoms): 138 s on 16 vCPUs (AMD EPYC).", "r²SCAN+rVV10 potentials and edges of a bulk crystal in our DFT code (8 atoms): 7 s on 16 vCPUs (Intel Xeon).", "HSE06 band edges of a bulk crystal in our DFT code (8 atoms): 7 s on 16 vCPUs (AMD EPYC).", "r²SCAN+rVV10 relaxation of a slab in our DFT code, 3 runs (50 to 122 atoms): 188 to 4,160 s each on 16 vCPUs (AMD EPYC, Intel Xeon).", "r²SCAN+rVV10 single point of a slab in our DFT code, 2 runs (50 to 122 atoms): 75 to 4,835 s each on 16 vCPUs (AMD EPYC, Intel Xeon).", "r²SCAN+rVV10 relaxation of a slab in our DFT code (72 atoms): 465 s on 16 vCPUs (Intel Xeon).", "r²SCAN+rVV10 single point of a slab in our DFT code (72 atoms): 102 s on 16 vCPUs (AMD EPYC)."]}